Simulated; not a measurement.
{"formula": "Ba2ZrH8", "space_group": "Pnma", "property": "band gap", "method": {"name": "HSE06, without phonons or spin–orbit coupling, but for the values that name the coupling", "program": "dft", "known_error": "In our tests on 150 semiconductors to which it gave 1 to 4 eV, HSE06 missed the measured gap by 0.3 eV on average, and was up to about 1 eV too narrow in ionic ones."}, "notes": ["HSE06's band edges were sought on its k-mesh, at points where the ground state's bands lie at or near their edges, and where its own levels pointed to a narrower gap. So a place that symmetry doesn't fix is usually taken from those bands, and is only rough.", "Coordinates of k are in the reciprocal axes of the conventional cell."], "values": {"band_gap_eV": 3.84, "gap_type": "indirect", "valence_top_at": "zone-boundary point k = (0, 0.5, 0.5)", "conduction_bottom_at": "near k = (0.37, 0, 0)", "least_direct_gap_eV": 4.02, "least_direct_gap_at": "zone-boundary point k = (0, 0.5, 0.5)", "band_gap_with_spin_orbit_eV": 3.84}, "structure": {"cell": {"a": 9.125, "b": 5.689, "c": 11.582}, "sites": [["Ba", "4c", 0.0584, 0.25, 0.1702], ["Ba", "4c", 0.1466, 0.25, 0.5523], ["Zr", "4c", 0.2545, 0.25, 0.8566], ["H", "4c", 0.3365, 0.25, 0.0167], ["H", "4c", 0.3772, 0.25, 0.708], ["H", "8d", 0.0864, 0.513, 0.3696], ["H", "8d", 0.1409, 0.0225, 0.9544], ["H", "8d", 0.1854, 0.5004, 0.7493]], "relaxed_in": "r²SCAN", "starting_structure": "a guess, made by putting other elements into another crystal's structure, and relaxing or resizing it with learned potentials"}, "ground_state": {"method": "r²SCAN", "program": "dft", "energy_above_hull_meV_per_atom": 0, "band_gap_eV": 3.18, "magnetic_order": "none"}, "notes_on_the_results": {"notes": ["Spin–orbit coupling doesn't change the gap in r²SCAN on this structure, and so is taken not to change HSE06's."]}, "run_times": {"this_property": ["HSE06 single point with band energies (44 atoms, 8 k-points, bands at 6 k-points): 18 s on 16 vCPUs (AMD EPYC).", "r²SCAN+SOC single point with band energies (44 atoms, 16 k-points, with a search for the band edges over many further k-points): 36 s on 16 vCPUs (Intel Xeon).", "Together these used 14 vCPU-minutes.", "Of these, the runs added for a study of the band edges with spin–orbit coupling (methods run: r²SCAN+SOC) used 9.6 vCPU-minutes.", "A calculation may also rest on runs that weren't added for it."]}}